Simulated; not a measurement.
{"formula": "La3ZnAl2", "space_group": "P4/mmm", "property": "Bader charges", "method": {"name": "r²SCAN, with Bader's analysis of the density", "program": "our DFT code", "known_error": "In our tests on over 100 crystals, our DFT code's and VASP's mean charges of an element differed by 0.01 e in the median, and by about 0.3 e at most, in perchlorates, where our DFT code's match a calculation with all the electrons."}, "notes": ["A Bader charge is not an oxidation state: in a salt it's usually smaller, and in an alloy it also counts how the atoms share the space.", "Our own script averages the atoms' charges, and gives any maximum of the density on a bond between two like atoms of a non-metal or metalloid to those atoms.", "Electrons between the atoms, as in an electride, count as an atom's unless the density has a maximum there."], "values": {"mean_charges_e": {"La": 1.11, "Zn": -1.04, "Al": -1.15}, "mean_basin_volumes_Å3": {"La": 25.5, "Zn": 26.8, "Al": 30.2}}, "structure": {"cell": {"a": 3.744, "c": 11.693}, "sites": [["La", "1a", 0, 0, 0], ["La", "2g", 0, 0, 0.3371], ["Zn", "1d", 0.5, 0.5, 0.5], ["Al", "2h", 0.5, 0.5, 0.1719]], "relaxed_in": "r²SCAN", "starting_structure": "a guess, made by putting other elements into a known structure and scaling its cell"}, "ground_state": {"method": "r²SCAN", "program": "our DFT code", "energy_above_hull_meV_per_atom": 58, "magnetic_order": "none"}, "run_times": {"this_property": ["Our DFT code, r²SCAN single point with Bader charges (6 atoms, 588 k-points): 15 s on 4 vCPUs (AMD EPYC)."]}}